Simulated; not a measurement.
{"formula": "Ca5Pd3", "space_group": "I4/mcm", "property": "plasma frequency and Fermi velocity", "method": {"name": "r²SCAN", "program": "The DFT code and BoltzTraP2 26.3.1", "known_error": "In our tests on 28 metals, its plasma frequencies missed the measured ones by 13% in the median and were mostly too high, most of all in the magnets Fe and FeSn, at 1.7 and 2.6 times the measured."}, "notes": ["BoltzTraP2 interpolated the bands from 851 irreducible k-points. The sums over the Fermi surface are at 300 K, without spin–orbit coupling. The plasma frequency is Drude's, unscreened. All electrons are taken to have one mean free path λ, which isn't calculated. Correlations that make electrons heavier are left out."], "caution": "The crystal's structure or ground state is in some doubt; see the notes after the results.", "values": {"plasma_frequency_eV": 2.44, "rms_fermi_velocity_1e5_m_per_s": 3.42, "resistivity_times_mean_free_path_1e-16_ohm_m2": 31.6, "lowest_plasma_frequency_eV": 2.21, "highest_plasma_frequency_eV": 2.85, "resistivity_times_mean_free_path_along_best_axis_1e-16_ohm_m2": 24.3, "resistivity_times_mean_free_path_along_worst_axis_1e-16_ohm_m2": 37.3}, "structure": {"cell": {"a": 7.65, "c": 14.286}, "sites": [["Ca", "4c", 0, 0, 0], ["Ca", "16l", 0.1712, 0.6712, 0.1422], ["Pd", "4a", 0, 0, 0.25], ["Pd", "8h", 0.3744, 0.8744, 0]], "relaxed_in": "r²SCAN", "starting_structure": "a guess, made by putting other elements into another crystal's structure, and relaxing or resizing it with learned potentials"}, "ground_state": {"method": "r²SCAN", "program": "dft", "energy_above_hull_meV_per_atom": 12, "magnetic_order": "none"}, "notes_on_the_results": {"notes": ["The plasma frequency is 2.21 eV in the ab plane and 2.85 along c, with a root mean square of 2.44. On their own k-mesh, these sums have 0.51 states per eV and atom at the Fermi level.", "The resistivity times λ is 37.3 × 10⁻¹⁶ Ω m² in the ab plane and 24.3 along c, with a harmonic mean of 31.6.", "The remaining notes are on the crystal's structure and ground state.", "Learned potentials relaxed some other structures of this formula and put them higher, and DFT didn't calculate them, so one may still be lower."]}, "run_times": {"this_property": ["r²SCAN single point with band energies, 9 runs (16 atoms, 5×5×5 k-mesh): from 8 s (bands at 27 k-points) to 1.9 min (bands at 851 k-points) on 16 vCPUs, summing to 4.5 min.", "BoltzTraP2, band interpolation and Boltzmann transport, 5 runs (16 atoms, 8 bands): from 2 s (27 irreducible k-points) to 7 s (851 irreducible k-points) on 4 vCPUs (Intel Xeon), summing to 18 s.", "Together these used 74 vCPU-minutes."]}}